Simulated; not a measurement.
{"property": "nucleation of a metal on a surface: a small cluster, flat against heaped", "metal": "Ag", "atoms": 3, "substrate": "monolayer WS₂", "series": ["Ag clusters on monolayer WS₂, by the number of atoms", "Clusters of 3 atoms on monolayer WS₂, by the metal", "Clusters of 3 Ag atoms, by the substrate"], "slab": "It's one free-standing layer. Its cell has 48 atoms.", "method": "Plane-wave PAW DFT, with a dipole correction, a 2×2 k-mesh and 0.03 eV of Gaussian smearing, from which the energies are extrapolated to none. r²SCAN+rVV10 (cutoff 450 eV) chose the structures. PBEsol (420 eV) and rev-vdW-DF2 (420 eV) relaxed those again wherever they give a value, with no wider search. Each of these has its own lattice constant. In the DFT code each final energy had a search for lower electronic states with collinear spins, which doesn't try every magnetic order. There is no spin–orbit, zero-point or thermal term, and no vibrations were calculated. The free atom is in each method's lowest state, which needn't be the real atom's.", "search": "The learned potentials PET-MAD-S v1.6.0 and PET-OMat-S v1.0.0 (with D3) and a third one relaxed 370 random, grown and altered starts, and any that split or came within 4.3 Å of its periodic image was dropped. r²SCAN+rVV10 at 450 eV on a 1×1 k-mesh shifted off Γ began to relax 14 of their low structures, and went on with 8, of which 4 had the full settings. A potential also chose some of the relaxations' steps, but every structure here ends on DFT's own forces (at most 0.06 eV/Å, or 0.08 in the other relaxed methods).", "definitions": "A cluster is heaped if an atom sits on top of others, or stands over 1.2 Å above one and clearly further from the slab, so an upright one counts. Any other is called flat, and can be tilted, puckered or even three-dimensional. Either may be a saddle. One under which a bond of the slab has parted counts apart, as reacted. Reactions, alloying and defects weren't searched for. But for their difference, the energies are of the lower of flat and heaped, and a positive binding is a gain.", "known_errors": "This method missed our own marks against measurements. In r²SCAN+rVV10, dimers' binding on metals had a median error of 47% (0.09 eV; always guessing the measured median gives 34%), too strong in 6 of 14, with the right sign in 10 of 11 changes over 0.1 eV. Lone atoms' binding, nearly all on metals, had a median error of 26% (0.53 eV; always guessing the measured median gives 15%), too strong in 21 of 26, with the right sign in 48 of 62 changes over 0.1 eV. Whether the flat cluster of six is the lower gave the observed wetting in 50 of 59 pairs, and wrongly said 'wets' in 9 and 'does not wet' in 0, while guessing that metals alone are wetted gets 50. No nitride, silica or passivated face was among these. A search of twice the effort from another seed, on 25 random pairs of this sort, ended over 0.1 eV lower for 8 of 129 structures and as much higher for 1 (by at most 1.2 eV, or 11% of that one's binding against free atoms). It found 6 forms that the first hadn't, and missed 3. With a denser mesh (and a metal one layer thicker) or a wider sheet, the binding per atom of 12 clusters of four against free atoms moved by at most 0.09 eV (2%). Heaped less flat moved by at most 0.11 eV (10% of its mean size), but for one case whose new search missed the lowest heap, by 2.0 eV.", "energies_eV": {"heaped less flat, for the whole cluster (positive if flat is lower)": {"r²SCAN+rVV10": -0.25, "PBEsol": -0.35, "rev-vdW-DF2": -0.28}, "binding per atom, against lone adatoms": {"r²SCAN+rVV10": 0.78, "PBEsol": 0.8, "rev-vdW-DF2": 0.74}, "binding of the last atom, against a lone adatom": {"r²SCAN+rVV10": 1.16, "PBEsol": 1.15, "rev-vdW-DF2": 0.97}, "energy per atom over the bulk metal": {"r²SCAN+rVV10": 1.69, "PBEsol": 1.62, "rev-vdW-DF2": 1.45}, "binding per atom, against free atoms": {"r²SCAN+rVV10": 1.48, "PBEsol": 1.47, "rev-vdW-DF2": 1.31}}, "agreement_on_the_sign": {"heaped less flat, for the whole cluster (positive if flat is lower)": "all 3 methods agree", "binding per atom, against lone adatoms": "all 3 methods agree"}, "structures_in_r²SCAN+rVV10": {"surface_cell_ang": [[12.68, 0.0], [6.34, 10.98]], "flat": {"shape": "planar", "raised_atoms": 0, "distances_between_neighbours_ang": [2.65, 2.66, 2.76], "each_atom's_nearest_in_the_slab_ang": ["S 2.93, S 3.00", "S 2.87, S 3.06, S 3.08", "S 2.85, S 3.00, S 3.10"], "heights_over_the_clean_slab's_highest_atom_but_H_ang": [2.48, 2.37, 2.35], "largest_move_of_a_slab_atom_but_H_ang": 0.04, "bader_charge_e": 0.49, "atoms'_Hirshfeld_moments_muB": [0.0, 0.2, 0.2], "moment_of_the_cell_muB": 1.0, "highest_filled_and_lowest_empty_level_on_the_mesh_from_the_vacuum_eV": [-3.82, -3.7], "binding_within_the_cluster_lifted_off_and_frozen_eV": 2.86, "binding_of_that_frozen_cluster_to_the_slab_eV": 1.33, "distance_to_its_periodic_image_ang": 9.9, "atoms_from_its_middle_ang": ["Ag -1.29 -0.78 0.08", "Ag -0.07 1.57 -0.03", "Ag 1.36 -0.79 -0.05"], "nearest_slab_atoms_ang": ["S 1.33 0.81 -2.42", "S -0.28 -1.96 -2.41", "S 2.88 -1.93 -2.37", "S -1.87 0.80 -2.41", "S -0.26 3.52 -2.37"]}, "heaped": {"shape": "planar", "raised_atoms": 1, "distances_between_neighbours_ang": [2.61, 2.64, 2.8], "each_atom's_nearest_in_the_slab_ang": ["S 2.63, S 2.96, S 2.98", "S 2.54", "S 4.71"], "heights_over_the_clean_slab's_highest_atom_but_H_ang": [2.19, 2.25, 4.44], "largest_move_of_a_slab_atom_but_H_ang": 0.04, "bader_charge_e": 0.4, "atoms'_Hirshfeld_moments_muB": [0.2, 0.1, 0.1], "moment_of_the_cell_muB": 1.0, "highest_filled_and_lowest_empty_level_on_the_mesh_from_the_vacuum_eV": [-3.49, -3.37], "binding_within_the_cluster_lifted_off_and_frozen_eV": 2.88, "binding_of_that_frozen_cluster_to_the_slab_eV": 1.57, "distance_to_its_periodic_image_ang": 10.3, "atoms_from_its_middle_ang": ["Ag 1.18 -0.75 -0.77", "Ag -1.19 0.74 -0.71", "Ag 0.02 0.00 1.48"], "nearest_slab_atoms_ang": ["S -2.23 1.25 -2.96", "S 2.49 -1.48 -2.93", "S -0.65 -1.50 -2.97", "S 0.93 1.25 -2.97"]}}, "lone_adatom": {"binding_against_the_free_atom_eV": {"r²SCAN+rVV10": 0.7, "PBEsol": 0.67, "rev-vdW-DF2": 0.58}, "in_r²SCAN+rVV10": {"each_atom's_nearest_in_the_slab_ang": ["S 2.77, S 2.77, S 2.78"], "heights_over_the_clean_slab's_highest_atom_but_H_ang": [2.1], "largest_move_of_a_slab_atom_but_H_ang": 0.01, "bader_charge_e": 0.21, "atoms'_Hirshfeld_moments_muB": [0.5], "moment_of_the_cell_muB": 1.0, "highest_filled_and_lowest_empty_level_on_the_mesh_from_the_vacuum_eV": [-4.36, -3.91]}}, "free_atom's_unpaired_electrons": {"r²SCAN+rVV10": 1.0, "PBEsol": 1.0, "rev-vdW-DF2": 1.0, "HSE06+D3(BJ)": 1.0}, "bulk_metal_cohesive_energy_eV": {"r²SCAN+rVV10": 3.17, "PBEsol": 3.09, "rev-vdW-DF2": 2.77}, "clean_slab_in_r²SCAN+rVV10": {"band_edges_from_the_vacuum_on_a_3x3_mesh_through_Gamma_eV": [-5.95, -3.98]}, "other_runs": "Those of the lone adatom, the clean slab and the other references are in this pair's record of two atoms, and each smaller cluster's in its own.", "run_times": ["relaxations with a learned potential, and not DFT, 4 runs (51 atoms): 1 to 12 s each on one shared H100.", "search for a cluster's structures on the learned potential PET-MAD-S v1.6.0 (51 atoms): 169 s on 8 vCPUs (Intel Xeon).", "search for a cluster's structures on the learned potential PET-OMat-S v1.0.0 (51 atoms): 162 s on 8 vCPUs (Intel Xeon).", "r²SCAN+rVV10 points of a first look at a cluster, in the DFT code, 7 runs (51 atoms): 61 to 140 s each on 8 vCPUs (AMD EPYC, Intel Xeon).", "r²SCAN+rVV10 points of a first look at a cluster (first steps chosen on PET-MAD-S v1.6.0, corrected to them), in the DFT code, 3 runs (51 atoms): 70 to 101 s each on 8 vCPUs (AMD EPYC).", "r²SCAN+rVV10 points of a first look at a cluster (first steps chosen on PET-OMat-S v1.0.0, corrected to them), in the DFT code, 4 runs (51 atoms): 107 to 211 s each on 8 vCPUs (AMD EPYC, Intel Xeon).", "r²SCAN+rVV10 points that relax a cluster (first steps chosen on PET-OMat-S v1.0.0, corrected to them), in the DFT code (51 atoms): 127 s on 8 vCPUs (AMD EPYC).", "r²SCAN+rVV10 points that relax a cluster (first steps chosen on PET-MAD-S v1.6.0, corrected to them), in the DFT code, 2 runs (51 atoms): 36 to 141 s each on 8 vCPUs (AMD EPYC, Intel Xeon).", "r²SCAN+rVV10 points that relax a cluster, in the DFT code, 4 runs (51 atoms): 62 to 119 s each on 8 vCPUs (AMD EPYC, AMD EPYC 9755).", "r²SCAN+rVV10 points that relax a cluster, with the search for lower states (first steps chosen on PET-MAD-S v1.6.0, corrected to them), in the DFT code, 2 runs (51 atoms): 326 to 1,056 s each on 16 vCPUs (AMD EPYC, Intel Xeon).", "r²SCAN+rVV10 points that relax a cluster, with the search for lower states, in the DFT code, 2 runs (51 atoms): 346 to 506 s each on 16 vCPUs (AMD EPYC, Intel Xeon).", "PBEsol points that relax a cluster, with the search for lower states, in the DFT code, 2 runs (51 atoms): 109 to 255 s each on 16 vCPUs (AMD EPYC, Intel Xeon).", "rev-vdW-DF2 points that relax a cluster, with the search for lower states, in the DFT code, 2 runs (51 atoms): 248 to 256 s each on 16 vCPUs (Intel Xeon).", "r²SCAN+rVV10 single points of a cluster lifted off its slab, with the search for lower states, in the DFT code, 2 runs (3 atoms): 55 to 63 s each on 8 vCPUs (AMD EPYC 9755)."]}